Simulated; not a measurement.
{"material": "Pnma SrCaGe(100) on F-43m ZnTe(110)", "family": "junctions of semiconductors and insulators", "design": {"substrate": "ZnTe", "film": "SrCaGe", "fit": 1}, "method": "One abrupt interface between two stoichiometric slabs in vacuum, at 0 K, with the film strained to the substrate. Indices are on the axes of each space group's standard setting. Each crystal was relaxed beforehand in r²SCAN+rVV10 in VASP. The learned potential PET-MAD ranked its faces and endings, and with D3 chose the arrangement, and but for magnetic metals and some other magnets set the film's thinning and inner displacements and each slab's far face, which DFT holds as they are. r²SCAN+rVV10 in our DFT code (PAW, 480 eV, dipole correction) relaxed up to 6 Å on each side of the interface, and the same atoms of each slab alone, for up to three pairs of endings. The values are those of the pair with the highest work of separation less the cost of its two cuts, which is the potential's less what the bare slabs gain in DFT. Band edges are those of the unstrained bulk crystals in HSE06, plus any spin–orbit shift, lined up by the atoms' potentials in each slab's middle, and followed to the interface along any field there. The spin–orbit shifts of ZnTe and SrCaGe are from r²SCAN in VASP.", "check_against_measurements": {"summary": "The valence offsets were compared with published measurements on 103 pairs, whatever face was measured, and the conduction offsets on 40, many of them derived from measured gaps. They were 0.91 and 0.93 eV off (root mean square). Half of the valence offsets were within 0.38 eV, but 19 missed by over 1 eV, and the worst by 3.9 eV. Sorted afterwards, those with a face that is said to be made neutral by a partly filled plane, or with a warning of a field, did no better than predicting no change, and those with a gap of over 6 eV were about 1.2 eV off. The work and the dipole are unchecked. About a fifth of the library was added after this comparison: most of its magnets, ordered alloys and semimetals, every crystal of over 24 atoms, and those with Pr, Nd or a noble gas.", "properties": {"valence offset": {"bar": "missed, with a mean error in a change of 0.92 eV, against a bar of 0.35 and 1.76 for predicting no change", "least_change_taken_as_resolved": "0.95 eV"}, "conduction offset": {"bar": "missed, with a mean error in a change of 0.70 eV, against a bar of 0.35 and 1.42 for predicting no change", "least_change_taken_as_resolved": "0.95 eV"}}}, "known_limit": "Our DFT code often warns that a k-mesh, which is shifted off Γ, lacks the crystal's symmetry. For 107 bulk crystals with that warning, the HSE06 gaps were within 0.1 eV of VASP's. Its effect on the slabs is untested.", "warnings": ["Nothing tests how far the two crystals would react in time, or whether this interface could be grown. Other faces, endings or oxygen contents can give very different values."], "caution": "Some of these results are doubtful; see the notes after them.", "substrate": {"formula": "ZnTe", "space_group": "F-43m", "lattice_lengths_A": [6.085, 6.085, 6.085], "face": "(110)", "cells_in_the_ending": 1, "outer_planes_before_relaxing": "ZnTe, ZnTe at 2.2 Å", "on_the_relaxed_bare_face": "each element's outermost atom lies at a depth of 0.0 Å for Te and 0.7 Å for Zn", "hse06_gap_eV": 2.03, "r2scan_rvv10_gap_without_spin_orbit_coupling_eV": 1.83, "spin_orbit_coupling_included": true, "bare_ionisation_energy_eV": 5.37, "bare_electron_affinity_eV": 3.34}, "film": {"formula": "SrCaGe", "space_group": "Pnma", "lattice_lengths_A": [8.089, 4.923, 9.116], "face": "(100)", "cells_in_the_ending": 1, "outer_planes_before_relaxing": "Sr, Ca at 1.0 Å, Ge₂ at 1.8 Å, Ca at 2.7 Å", "on_the_relaxed_bare_face": "each element's outermost atom lies at a depth of 0.0 Å for Sr, 0.6 Å for Ca and 1.3 Å for Ge", "note": "The lattice lengths are the unstrained crystal's, and the bare levels the strained film's.", "hse06_gap_eV": 0.84, "r2scan_rvv10_gap_without_spin_orbit_coupling_eV": 0.73, "spin_orbit_coupling_included": true, "bare_ionisation_energy_eV": 2.29, "bare_electron_affinity_eV": 1.44}, "fit": "3 cells of SrCaGe(100) on 5 of ZnTe(110), with [011] along [1-11], in 130.9 Å² and 198 atoms; the film is strained by +1.8% and −4.4% in the plane and +1.0% along its normal", "values": {"valence_offset_eV": 0.73, "conduction_offset_eV": -0.46, "work_of_separation_J_per_m2": 1.3, "shortest_distance_across_A": 2.29, "interface_dipole_eV": -2.36, "alignment": "straddling (type I), with the lower conduction edge in SrCaGe and the higher valence edge in SrCaGe"}, "standard_errors": {}, "definitions": {"valence_offset_eV": "The film's valence edge less the substrate's.", "conduction_offset_eV": "The film's conduction edge less the substrate's.", "work_of_separation_J_per_m2": "The energy to part the interface into two relaxed slabs, with the film still strained.", "shortest_distance_across_A": "The shortest distance between an atom of the substrate and one of the film.", "interface_dipole_eV": "How far joining raises the film's levels against the substrate's, from where a common vacuum level puts them."}, "search": ["the learned potential PET-MAD, with D3's dispersion, relaxed 32 placings, and has a work of separation of 1.29 J/m² for this one", "ZnTe ends, before relaxing and in one cell of its face, in ZnTe, ZnTe at 2.2 Å", "SrCaGe ends, before relaxing and in one cell of its face, in Sr, Ca at 1.0 Å, Ge₂ at 1.8 Å, Ca at 2.7 Å"], "other_endings": [], "bonding": "shortest distance across 2.29 Å (Ge–Zn, the film's atom first); contacts within 1.17 times their covalent radii and 0.7 Å of both atoms' shortest: Ge–Zn 4.6 per nm² at 2.29–2.77 Å, Ca–Zn 2.3 per nm² at 2.85–3.10 Å, Ca–Te 4.6 per nm² at 2.99–3.61 Å, Sr–Te 8.4 per nm² at 3.21–3.72 Å, Sr–Zn 3.1 per nm² at 3.24–3.66 Å", "structure": {"cell_A": [[-8.606, 6.085, 0.0], [-4.303, -12.171, 0.0], [0.0, 0.0, 56.0]], "symbols": "Zn Te Zn Te Zn Te Zn Te Zn Te Zn Te Zn Te Zn Te Zn Te Zn Te Zn Te Zn Te Zn Te Zn Te Zn Te Zn Te Zn Te Zn Te Zn Te Zn Te Zn Te Zn Te Zn Te Zn Te Zn Te Zn Te Zn Te Zn Te Zn Te Zn Te Zn Te Zn Te Zn Te Zn Te Zn Te Zn Te Zn Te Zn Te Zn Te Zn Te Zn Te Zn Te Zn Te Zn Te Zn Te Sr Ca Ge Ge Ca Sr Sr Ca Ge Ge Ca Sr Sr Ca Ge Ge Ca Sr Sr Ca Ge Ge Ca Sr Sr Ca Ge Ge Ca Sr Sr Ca Ge Ge Ca Sr Sr Ca Ge Ge Ca Sr Sr Ca Ge Ge Ca Sr Sr Ca Ge Ge Ca Sr Sr Ca Ge Ge Ca Sr Sr Ca Ge Ge Ca Sr Sr Ca Ge Ge Ca Sr Sr Ca Ge Ge Ca Sr Sr Ca Ge Ge Ca Sr Sr Ca Ge Ge Ca Sr Sr Ca Ge Ge Ca Sr Sr Ca Ge Ge Ca Sr Sr Ca Ge Ge Ca Sr", "substrate_atoms": 90, "positions_from_the_learned_potential_A": [[-8.61, -6.55, 7.4], [-6.46, -1.69, 6.67], [-6.46, -3.03, 8.93], [-8.61, -4.56, 9.03], [-8.61, -0.01, 11.18], [-6.45, -1.54, 11.14], [-6.45, -3.04, 13.3], [-8.61, -4.56, 13.3], [-8.61, -6.09, 15.45], [-6.45, -1.52, 15.45], [-6.45, -3.04, 17.61], [-8.61, -4.56, 17.61], [-8.58, -6.15, 19.7], [-6.47, -1.41, 19.65], [-6.5, -3.16, 21.54], [-8.62, -4.63, 21.82], [-8.14, -8.9, 25.36], [-6.3, -1.6, 23.73], [-8.61, -0.47, 7.4], [-6.46, 4.4, 6.67], [-6.46, 3.06, 8.93], [-8.61, 1.53, 9.03], [-8.61, 6.07, 11.18], [-6.45, 4.55, 11.14], [-6.45, 3.04, 13.3], [-8.61, 1.52, 13.3], [-8.61, -0.0, 15.45], [-10.76, -7.61, 15.45], [-6.45, 3.04, 17.61], [-8.61, 1.52, 17.61], [-8.64, 0.09, 19.83], [-6.46, 4.56, 19.76], [-6.48, 3.1, 21.91], [-8.67, 1.55, 22.07], [-8.42, -1.31, 25.22], [-10.42, -7.59, 24.16], [-4.31, -6.55, 7.4], [-2.15, -1.69, 6.67], [-2.15, -3.03, 8.93], [-4.31, -4.56, 9.03], [-4.3, -0.01, 11.18], [-2.15, -1.54, 11.14], [-2.15, -3.04, 13.3], [-4.3, -4.56, 13.3], [-4.3, -6.09, 15.45], [-2.15, -1.52, 15.45], [-2.15, -3.04, 17.61], [-4.3, -4.56, 17.61], [-4.29, -6.1, 19.74], [-2.14, -1.47, 19.7], [-2.18, -2.95, 21.81], [-4.33, -4.58, 21.91], [-4.17, -8.17, 25.54], [-2.07, -1.61, 24.14], [-4.31, -0.47, 7.4], [-6.46, -7.77, 6.67], [-6.46, -9.11, 8.93], [-4.31, 1.53, 9.03], [-8.61, -6.1, 11.18], [-6.45, -7.62, 11.14], [-6.45, -9.13, 13.3], [-4.3, 1.52, 13.3], [-4.3, -0.0, 15.45], [-6.45, -7.61, 15.45], [-6.45, -9.13, 17.61], [-4.3, 1.52, 17.61], [-4.29, 0.03, 19.78], [-6.42, -7.64, 19.75], [-6.3, -9.27, 21.79], [-4.29, 1.51, 22.02], [-3.95, 0.3, 24.41], [-6.24, -7.74, 24.02], [-8.61, 5.62, 7.4], [-10.76, -1.69, 6.67], [-10.76, -3.03, 8.93], [-4.31, -10.64, 9.03], [-4.3, -6.1, 11.18], [-10.76, -1.54, 11.14], [-10.76, -3.04, 13.3], [-4.3, -10.65, 13.3], [0.0, 0.0, 15.45], [-10.76, -1.52, 15.45], [-10.76, -3.04, 17.61], [-4.3, -10.65, 17.61], [-4.29, -12.11, 19.81], [-10.74, -1.5, 19.74], [-10.84, -3.24, 21.68], [-4.28, -10.86, 22.12], [-8.39, 4.41, 25.54], [-10.66, -1.8, 23.94], [-11.01, -6.15, 49.33], [-4.14, -8.88, 48.72], [-9.7, -3.51, 48.07], [-5.51, -6.56, 47.49], [-8.35, -6.17, 46.89], [-10.96, -1.14, 45.93], [-11.6, -5.05, 45.54], [-5.61, -6.2, 44.47], [-8.51, -5.71, 43.82], [-4.21, -8.75, 43.55], [-9.9, -3.15, 42.84], [-3.01, -6.04, 41.83], [-10.98, -6.19, 41.46], [-4.08, -9.08, 40.44], [-9.78, -3.48, 39.74], [-5.48, -6.52, 39.46], [-8.39, -6.04, 38.76], [-10.98, -1.12, 37.74], [-11.61, -5.02, 37.37], [-5.6, -6.19, 36.35], [-8.51, -5.71, 35.65], [-4.21, -8.75, 35.38], [-9.9, -3.15, 34.67], [-3.01, -6.04, 33.66], [-10.98, -6.19, 33.28], [-4.08, -9.08, 32.27], [-9.78, -3.48, 31.56], [-5.48, -6.52, 31.29], [-8.38, -6.07, 30.57], [-11.05, -0.98, 29.61], [-11.61, -5.07, 29.41], [-5.66, -6.23, 27.93], [-8.52, -5.48, 27.65], [-4.29, -8.94, 27.75], [-10.19, -3.22, 26.75], [-2.89, -4.78, 24.79], [-6.71, -4.12, 49.33], [-8.45, -0.77, 48.72], [-5.4, -1.48, 48.07], [-9.81, 1.55, 47.49], [-4.04, -4.14, 46.89], [-6.66, 0.89, 45.93], [-7.3, -3.02, 45.54], [-9.91, 1.92, 44.47], [-4.21, -3.68, 43.82], [-8.51, -0.64, 43.55], [-5.6, -1.12, 42.84], [-7.31, 2.08, 41.83], [-6.68, -4.16, 41.46], [-8.39, -0.96, 40.44], [-5.48, -1.45, 39.74], [-9.78, 1.59, 39.46], [-4.09, -4.01, 38.76], [-6.68, 0.91, 37.74], [-7.31, -2.99, 37.37], [-9.91, 1.92, 36.35], [-4.21, -3.68, 35.65], [-8.51, -0.64, 35.38], [-5.6, -1.12, 34.67], [-7.31, 2.08, 33.66], [-6.68, -4.16, 33.28], [-8.39, -0.96, 32.27], [-5.48, -1.45, 31.56], [-9.78, 1.59, 31.29], [-4.09, -4.03, 30.61], [-6.64, 1.04, 29.53], [-7.3, -3.03, 29.26], [-9.87, 2.04, 28.06], [-4.14, -3.82, 27.66], [-8.39, -0.57, 27.45], [-5.45, -1.51, 26.57], [-6.96, 1.49, 24.92], [-2.41, -2.1, 49.33], [-4.14, 1.26, 48.72], [-1.1, 0.55, 48.07], [-5.51, 3.58, 47.49], [-8.35, 3.98, 46.89], [-6.66, -9.25, 45.93], [-2.99, -0.99, 45.54], [-5.61, 3.95, 44.47], [-8.51, 4.43, 43.82], [-4.21, 1.39, 43.55], [-1.3, 0.91, 42.84], [-7.31, -8.07, 41.83], [-2.38, -2.13, 41.46], [-4.08, 1.06, 40.44], [-1.18, 0.58, 39.74], [-5.48, 3.62, 39.46], [-8.39, 4.11, 38.76], [-6.68, -9.23, 37.74], [-3.01, -0.97, 37.37], [-5.6, 3.95, 36.35], [-8.51, 4.43, 35.65], [-4.21, 1.39, 35.38], [-1.3, 0.91, 34.67], [-7.31, -8.07, 33.66], [-2.38, -2.13, 33.28], [-4.08, 1.06, 32.27], [-1.18, 0.58, 31.56], [-5.48, 3.62, 31.29], [-8.36, 4.07, 30.68], [-6.83, -9.18, 29.55], [-2.93, -0.96, 29.2], [-10.09, -7.87, 27.48], [-8.67, 4.72, 27.85], [-4.26, 1.32, 26.77], [-5.52, -11.11, 26.11], [-7.38, -4.83, 24.76]], "relaxed_positions_A": [[-8.61, -6.55, 7.4], [-6.46, -1.69, 6.67], [-6.46, -3.03, 8.93], [-8.61, -4.56, 9.03], [-8.61, -0.01, 11.18], [-6.45, -1.54, 11.14], [-6.45, -3.04, 13.3], [-8.61, -4.56, 13.3], [-8.61, -6.09, 15.45], [-6.45, -1.52, 15.45], [-6.45, -3.04, 17.61], [-8.61, -4.56, 17.61], [-8.59, -6.06, 19.81], [-6.48, -1.4, 19.65], [-6.5, -3.08, 21.59], [-8.58, -4.62, 22.03], [-8.11, -8.15, 25.92], [-6.41, -1.42, 23.7], [-8.61, -0.47, 7.4], [-6.46, 4.4, 6.67], [-6.46, 3.06, 8.93], [-8.61, 1.53, 9.03], [-8.61, 6.07, 11.18], [-6.45, 4.55, 11.14], [-6.45, 3.04, 13.3], [-8.61, 1.52, 13.3], [-8.61, 0.0, 15.45], [-10.76, -7.61, 15.45], [-6.45, 3.04, 17.61], [-8.61, 1.52, 17.61], [-8.64, 0.12, 19.87], [-6.45, 4.61, 19.73], [-6.55, 3.25, 21.95], [-8.68, 1.63, 22.08], [-8.55, -1.55, 25.3], [-10.57, -7.52, 24.19], [-4.31, -6.55, 7.4], [-2.15, -1.69, 6.67], [-2.15, -3.03, 8.93], [-4.31, -4.56, 9.03], [-4.3, -0.01, 11.18], [-2.15, -1.54, 11.14], [-2.15, -3.04, 13.3], [-4.3, -4.56, 13.3], [-4.3, -6.09, 15.45], [-2.15, -1.52, 15.45], [-2.15, -3.04, 17.61], [-4.3, -4.56, 17.61], [-4.28, -6.06, 19.79], [-2.17, -1.41, 19.67], [-2.18, -2.87, 21.77], [-4.32, -4.51, 21.95], [-3.99, -8.06, 25.48], [-2.18, -1.39, 24.03], [-4.31, -0.47, 7.4], [-6.46, -7.77, 6.67], [-6.46, -9.11, 8.93], [-4.31, 1.53, 9.03], [-8.61, -6.1, 11.18], [-6.45, -7.62, 11.14], [-6.45, -9.13, 13.3], [-4.3, 1.52, 13.3], [-4.3, 0.0, 15.45], [-6.45, -7.61, 15.45], [-6.45, -9.13, 17.61], [-4.3, 1.52, 17.61], [-4.32, 0.09, 19.83], [-6.43, -7.58, 19.74], [-6.33, -9.19, 21.8], [-4.34, 1.65, 21.98], [-4.23, 0.35, 24.32], [-6.25, -7.74, 24.05], [-8.61, 5.62, 7.4], [-10.76, -1.69, 6.67], [-10.76, -3.03, 8.93], [-4.31, -10.64, 9.03], [-4.3, -6.1, 11.18], [-10.76, -1.54, 11.14], [-10.76, -3.04, 13.3], [-4.3, -10.65, 13.3], [0.0, 0.0, 15.45], [-10.76, -1.52, 15.45], [-10.76, -3.04, 17.61], [-4.3, -10.65, 17.61], [-4.29, -12.1, 19.82], [-10.74, -1.48, 19.72], [-10.78, -3.2, 21.68], [-4.27, -10.77, 22.08], [-8.54, 4.58, 25.53], [-10.65, -1.63, 23.82], [-11.0, -6.57, 49.18], [-4.13, -9.3, 48.57], [-9.69, -3.93, 47.92], [-5.49, -6.98, 47.34], [-8.33, -6.58, 46.74], [-10.95, -1.55, 45.78], [-11.59, -5.47, 45.39], [-5.59, -6.61, 44.32], [-8.49, -6.13, 43.67], [-4.19, -9.17, 43.4], [-9.89, -3.57, 42.69], [-2.99, -6.46, 41.68], [-10.97, -6.61, 41.3], [-4.07, -9.5, 40.29], [-9.77, -3.9, 39.58], [-5.47, -6.94, 39.31], [-8.37, -6.45, 38.6], [-10.97, -1.54, 37.59], [-11.6, -5.44, 37.22], [-5.59, -6.61, 36.2], [-8.49, -6.13, 35.49], [-4.19, -9.17, 35.23], [-9.89, -3.57, 34.52], [-2.99, -6.46, 33.5], [-10.97, -6.61, 33.13], [-4.07, -9.5, 32.12], [-9.77, -3.9, 31.41], [-5.47, -6.94, 31.14], [-8.34, -6.44, 30.46], [-10.92, -1.59, 29.37], [-11.62, -5.48, 29.1], [-5.58, -6.65, 27.88], [-8.48, -6.06, 27.38], [-4.12, -9.4, 27.39], [-10.49, -4.52, 25.58], [-2.56, -4.57, 24.73], [-6.69, -4.54, 49.18], [-8.43, -1.19, 48.57], [-5.39, -1.9, 47.92], [-9.79, 1.13, 47.34], [-4.03, -4.56, 46.74], [-6.65, 0.47, 45.78], [-7.28, -3.44, 45.39], [-9.89, 1.5, 44.32], [-4.19, -4.1, 43.67], [-8.49, -1.06, 43.4], [-5.59, -1.54, 42.69], [-7.3, 1.66, 41.68], [-6.67, -4.58, 41.3], [-8.37, -1.38, 40.29], [-5.47, -1.87, 39.58], [-9.77, 1.18, 39.31], [-4.07, -4.43, 38.6], [-6.66, 0.49, 37.59], [-7.3, -3.41, 37.22], [-9.89, 1.5, 36.2], [-4.19, -4.1, 35.49], [-8.49, -1.06, 35.23], [-5.59, -1.54, 34.52], [-7.3, 1.66, 33.5], [-6.67, -4.58, 33.13], [-8.37, -1.38, 32.12], [-5.47, -1.87, 31.41], [-9.77, 1.18, 31.14], [-4.13, -4.39, 30.41], [-6.66, 0.62, 29.56], [-7.37, -3.44, 28.91], [-10.01, 1.51, 28.15], [-4.3, -4.08, 27.35], [-8.29, -0.81, 27.46], [-5.38, -1.45, 26.51], [-7.1, 1.6, 25.17], [-2.39, -2.51, 49.18], [-4.13, 0.84, 48.57], [-1.08, 0.13, 47.92], [-5.49, 3.16, 47.34], [-8.33, 3.56, 46.74], [-6.65, -9.67, 45.78], [-2.98, -1.41, 45.39], [-5.59, 3.53, 44.32], [-8.49, 4.02, 43.67], [-4.19, 0.97, 43.4], [-1.28, 0.49, 42.69], [-7.3, -8.48, 41.68], [-2.36, -2.55, 41.3], [-4.07, 0.65, 40.29], [-1.16, 0.16, 39.58], [-5.47, 3.2, 39.31], [-8.37, 3.69, 38.6], [-6.66, -9.65, 37.59], [-2.99, -1.38, 37.22], [-5.59, 3.53, 36.2], [-8.49, 4.02, 35.49], [-4.19, 0.97, 35.23], [-1.28, 0.49, 34.52], [-7.3, -8.48, 33.5], [-2.36, -2.55, 33.13], [-4.07, 0.65, 32.12], [-1.16, 0.16, 31.41], [-5.47, 3.2, 31.14], [-8.4, 3.69, 30.59], [-6.7, -9.6, 29.37], [-2.82, -1.22, 28.9], [-10.06, -8.48, 27.98], [-8.63, 3.97, 27.76], [-4.25, 1.4, 26.67], [-5.84, -10.67, 25.34], [-6.62, -4.66, 24.87]], "largest_force_eV_per_A": 0.053}, "notes_on_the_results": {"warnings": ["The joined cell has rearranged, moving an atom of Zn in ZnTe by 2.8 Å and an atom of Sr in SrCaGe by 3.9 Å, and another search could end elsewhere.", "The crystals have begun to react or mix, and the values include that. These atoms have lost at least half of their shortest bonds to their own crystal, and are bonded to the other: 1 Sr of SrCaGe (from Ge to Te)."]}, "run_times": ["structure search with the learned potential PET-MAD and D3 (198 atoms): 403 s on 16 vCPUs (AMD EPYC).", "r²SCAN+rVV10 potentials and edges of a bulk crystal in our DFT code, 2 runs (2 to 12 atoms): 4 to 16 s each on 16 vCPUs (AMD EPYC).", "HSE06 band edges of a bulk crystal in our DFT code, 2 runs (2 to 12 atoms): 9 to 26 s each on 16 vCPUs (AMD EPYC, Intel Xeon).", "r²SCAN+rVV10 relaxation of a slab in our DFT code, 3 runs (90 to 198 atoms): 73 to 3,434 s each on 16 vCPUs (AMD EPYC, Intel Xeon).", "r²SCAN+rVV10 single point of a slab in our DFT code, 3 runs (90 to 198 atoms): 56 to 488 s each on 16 vCPUs (AMD EPYC).", "HSE06 band edges of ZnTe, at listed points and over the zone, in our DFT code (2 atoms): 11 s on 16 vCPUs (Intel Xeon).", "HSE06 band edges of SrCaGe, at listed points and over the zone, in our DFT code (12 atoms): 17 s on 16 vCPUs (AMD EPYC)."]}